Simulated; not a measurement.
{"reaction": "AlF3 + AlH3 → AlHF2 + AlH2F", "what": "Exchange of ligands in the gas: F on Al changes places with H on the Al of AlH3.", "about": "One reaction of two uncharged molecules in the gas. The first is a precursor for atomic layer or chemical vapour deposition, a fragment of one or the product of its earlier exchanges, and the other a co-reactant, etchant, by-product or radical that it may meet. Such reactions run where doses overlap, and are only analogues of those on a surface. The reaction was listed by rule, so the same pair may react faster in another way, and its molecules may never have been made. Each is taken as a monomer, though some, such as BH3 and many of Al's, dimerise. Formulas show which atoms are joined, and no multiple bonds.", "method": {"program": "PySCF 2.15.1, in Gaussian basis sets with density fitting. Elements beyond Kr have scalar-relativistic core potentials, and lighter ones no relativity.", "search": "The learned potential OrbMol-v2 searched each molecule's shapes, conformers and spins. It sought the path from random guesses with the bonds half made, and by drawing the free molecules together, and followed each saddle down on both sides. Isomers of one complex are taken to interconvert freely.", "structures": "The lowest few forms of each molecule and the lowest path's saddles were relaxed in ωB97X-D3(BJ), in def2-TZVP with def2-SVP on C and H. So were that path's intermediates, and the reactants' complex and the deepest one where the potential binds them by over 34 kJ/mol, in one whole spin. That functional also gave the harmonic vibrations (by finite differences), the dipoles, the Mayer bond orders and the Hirshfeld charges, whose free atoms are spherical, spin-restricted Hartree–Fock ones.", "energies": "Single points on those structures in def2-TZVPD, with no counterpoise correction. ωB97M-V is the main method, and each molecule has the spin that is lowest in it. Open shells are unrestricted, and so is a singlet saddle, pair's complex or molecule with a partly filled d shell, where ωB97X-D3(BJ) finds that lower. Those states were tested for stability only in that functional, from which the others start. The d⁰ molecules of Cr, Ru and Os were tested too, unless a doubt says otherwise, but are taken as open shells only where all four functionals prefer that by 8 kJ/mol or more, since exact exchange favours it. Other singlet molecules are restricted and untested. r²SCAN has no exact exchange, and usually puts barriers too low. Spin–orbit coupling is left out, but for the levels of free O, OH and halogen atoms, which are from separate first-order PBE0 runs in our DFT code.", "CCSD(T)": "On restricted Hartree–Fock orbitals with a frozen core, in def2-TZVPP, plus MP2's change on going to def2-QZVPP. It isn't extrapolated to a complete basis. Transition metals' outer s and p shells, and the d shells of Ga to Br and In to I, are correlated in these valence bases with no counterpoise correction, which overbinds their saddles and complexes (by up to 26 kJ/mol, or 39%, in a few tests in MP2).", "thermal_terms": "Ideal gases at 1 bar, of rigid rotors with unscaled harmonic vibrations, each in one conformer. The entropy of modes under about 100 cm⁻¹ is damped by Grimme's formula. All the methods share these terms.", "rates": "Transition-state theory from the free reactants over each saddle, with Eckart's tunnelling. That is in series with their meeting, as hard spheres 5 Å across, and with the products' parting, by detailed balance with such a meeting (or for a single product, with its falling apart at kT/h). They're forward rates, in the limit of high pressure, with any complex in a steady state. An error of 10 kJ/mol changes one eightfold at 300 °C. The shared entropies' error can be tenfold too, and isn't in the spread."}, "known_errors": ["Against measurements on small molecules, ωB97M-V missed three of our five marks. Its reaction enthalpies are off by 7 kJ/mol on average (8%) in 27 cases with no transition metal, which passed, and by 20 (24%) in 14 with one, which missed. Its 16 rates of abstraction are off threefold on average, which passed. Its 12 other rates are off twentyfold, and their changes between like cases by 106%, which missed. The worst are its only two of transition metals: Ti(NMe2)4 with NH3 is ten million times too slow, for no known reason, and Fe(CO)4 with H2, which changes spin, 20,000 times too fast. Its 20 activation energies are off by 7 kJ/mol (42%), which missed. In that order CCSD(T), which lacks that Ti case, is off by 6%, 16%, elevenfold, eightfold and 21%. Four more cases have no calculated rate. Nearly all the rates are of silanes and germanes, and none is of Mo, W, Ru, Rh or Ir, nor of an exchange between centres, a silylation, an addition to an oxo or a transfer of O.", "In 47 random cases with a rate, most of them small, a separate search from other random starts gave one over ten times higher in 1 (2%), by 300,000 times, and over ten times lower in 2.", "DFT refines only the potential's lowest saddle for a stage, unless that fails. "], "molecules": {"AlF3": {"spin": "singlet", "reacting_bonds": ["Al–F 1.64 Å, order 1.15"], "charges_e": ["Al +0.86"], "dipole_D": 0.0, "symmetry_number": 6}, "AlH3": {"spin": "singlet", "reacting_bonds": ["Al–H 1.59 Å, order 0.95"], "charges_e": ["Al +0.49"], "dipole_D": 0.0, "symmetry_number": 6}, "AlHF2": {"spin": "singlet", "reacting_bonds": ["Al–H 1.56 Å, order 0.97"], "charges_e": ["Al +0.72"], "dipole_D": 1.37, "symmetry_number": 2}, "AlH2F": {"spin": "singlet", "reacting_bonds": ["Al–F 1.66 Å, order 1.08"], "charges_e": ["Al +0.61"], "dipole_D": 1.37, "symmetry_number": 2}}, "reaction_enthalpy_at_298_K_kJ_mol": {"ωB97M-V": -25.0, "PW6B95-D3(BJ)": -24.5, "PBE0-D3(BJ)": -23.1, "r²SCAN-D4": -21.8, "CCSD(T)": -21.4, "range": "3.6 kJ/mol, 16% of their mean size", "signs": "agree"}, "of_which_zero_point_kJ_mol": 2.3, "reaction_entropy_at_298_K_J_mol_K": 20.8, "ωB97M-V_reaction_free_energy_at_1_bar_kJ_mol": {"100 °C": -32.8, "200 °C": -34.8, "300 °C": -36.9, "400 °C": -38.9}, "paths": [{"whole_spin": "singlet", "tries": 64, "path": "The lowest found. A lower one may exist.", "stages": [{"no_barrier": "On the potential the free reactants can fall together into an intermediate with both the old and the new bonds with no barrier. ωB97X-D3(BJ) single points at 23 places on that approach, from +0 to -188 kJ/mol over those molecules in their lowest spins, show none over 4 kJ/mol, though one between two of them wouldn't show, and that functional and basis tend to bind more than ωB97M-V does."}, {"no_barrier": "On the potential the free products can fall together into an intermediate with both the old and the new bonds with no barrier. ωB97X-D3(BJ) single points at 22 places on that approach, from +0 to -163 kJ/mol over those molecules in their lowest spins, show none over 4 kJ/mol, though one between two of them wouldn't show, and that functional and basis tend to bind more than ωB97M-V does."}], "lowest_complexes_found": [{"what": "the products' complex", "enthalpy_over_the_free_reactants_at_298_K_kJ_mol": {"ωB97M-V": -208.8, "PW6B95-D3(BJ)": -211.0, "PBE0-D3(BJ)": -205.0, "r²SCAN-D4": -213.7, "range": "8.7 kJ/mol, 4% of their mean size", "signs": "agree"}, "entropy_at_298_K_J_mol_K": -145.6, "parting": ["Al–F 1.81 Å, order 0.61", "Al–H 3.84 Å, order 0.00"], "forming": ["Al–H 1.56 Å, order 0.97", "Al–F 1.84 Å, order 0.56"], "other_bonds_between_the_two": ["F–Al 1.84 Å, order 0.56"], "charge_on_the_first_reactants_atoms_e": -0.06}, {"what": "an intermediate with both the old and the new bonds", "enthalpy_over_the_free_reactants_at_298_K_kJ_mol": {"ωB97M-V": -160.5, "PW6B95-D3(BJ)": -166.5, "PBE0-D3(BJ)": -164.8, "r²SCAN-D4": -171.4, "range": "10.9 kJ/mol, 7% of their mean size", "signs": "agree"}, "entropy_at_298_K_J_mol_K": -139.4, "parting": ["Al–F 1.79 Å, order 0.62", "Al–H 1.77 Å, order 0.44"], "forming": ["Al–H 1.69 Å, order 0.52", "Al–F 1.85 Å, order 0.54"], "other_bonds_between_the_two": ["Al–Al 2.66 Å, order 0.21"], "charge_on_the_first_reactants_atoms_e": -0.1}]}], "rates": {"no_saddle": "The methods enter only by the reaction's free energy, so their agreement says nothing of the rate's error.", "°C": [100, 200, 300, 400], "log10_rate_constant_cm3_per_molecule_and_s": {"hard spheres": [-9.3, -9.3, -9.2, -9.2]}, "ωB97M-V_log10_chance_per_collision": [0.0, 0.0, 0.0, 0.0], "ωB97M-V_limited_at_300_°C_by": "the reactants' meeting, so this is only a ceiling, and the need to line up can make the real rate far lower"}, "doubts": ["Some of these results are doubtful; see the notes after them."], "notes_on_the_results": {"doubts": ["At 100 °C and 1 bar a complex's free energy in ωB97M-V is 122 kJ/mol under both the free reactants' and the products'. So once collisions have cooled it the pair can be held there, and the products may come far more slowly than this rate, which counts only free reactants."]}, "run_times": ["search over shapes, conformers and spins, with the learned potential OrbMol-v2, 4 runs (4 atoms): 10 to 16 s each on 4 vCPUs (AMD EPYC, Intel Xeon).", "ωB97X-D3(BJ) relaxations and vibrations, and single points in four functionals, in PySCF, 4 runs (4 atoms): 15 to 55 s each on 4 vCPUs (AMD EPYC).", "search for a reaction's path, with the learned potential OrbMol-v2 (8 atoms): 119 s on 16 vCPUs (AMD EPYC).", "ωB97X-D3(BJ) single points along a path, in PySCF, 2 runs (8 atoms): 70 s each on 8 vCPUs (AMD EPYC, Intel Xeon).", "ωB97X-D3(BJ) relaxation of a complex, its vibrations, and single points in four functionals, in PySCF, 2 runs (8 atoms): 125 to 167 s each on 8 vCPUs (AMD EPYC, Intel Xeon).", "CCSD(T) in a triple-zeta basis, and MP2 in that and a quadruple-zeta one, in PySCF, 4 runs (4 atoms): 7 to 49 s each on 4 vCPUs (AMD EPYC)."]}